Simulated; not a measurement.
{"formula": "CaCu2In9", "space_group": "I4_1/amd", "property": "plasma frequency and Fermi velocity", "method": {"name": "r²SCAN", "program": "The DFT code and BoltzTraP2 26.3.1", "known_error": "In our tests on 28 metals, its plasma frequencies missed the measured ones by 13% in the median and were mostly too high, most of all in the magnets Fe and FeSn, at 1.7 and 2.6 times the measured."}, "notes": ["BoltzTraP2 interpolated the bands from 1765 irreducible k-points. The sums over the Fermi surface are at 300 K, without spin–orbit coupling. The plasma frequency is Drude's, unscreened. All electrons are taken to have one mean free path λ, which isn't calculated. Correlations that make electrons heavier are left out."], "caution": "The crystal's structure or ground state is in some doubt; see the notes after the results.", "values": {"plasma_frequency_eV": 3.96, "rms_fermi_velocity_1e5_m_per_s": 6.91, "resistivity_times_mean_free_path_1e-16_ohm_m2": 23.2, "lowest_plasma_frequency_eV": 3.62, "highest_plasma_frequency_eV": 4.56, "resistivity_times_mean_free_path_along_best_axis_1e-16_ohm_m2": 17.8, "resistivity_times_mean_free_path_along_worst_axis_1e-16_ohm_m2": 27.3}, "structure": {"origin_choice": 2, "cell": {"a": 11.253, "c": 9.218}, "sites": [["Ca", "4a", 0, 0.75, 0.125], ["Cu", "8d", 0, 0, 0.5], ["In", "4b", 0, 0.25, 0.375], ["In", "32i", 0.1284, 0.0668, 0.1528]], "relaxed_in": "r²SCAN", "starting_structure": "a guess, made by putting other elements into a known structure and scaling its cell"}, "ground_state": {"method": "r²SCAN", "program": "dft", "energy_above_hull_meV_per_atom": 138, "magnetic_order": "none"}, "notes_on_the_results": {"notes": ["The plasma frequency is 3.62 eV in the ab plane and 4.56 along c, with a root mean square of 3.96. On their own k-mesh, these sums have 0.30 states per eV and atom at the Fermi level.", "The resistivity times λ is 27.3 × 10⁻¹⁶ Ω m² in the ab plane and 17.8 along c, with a harmonic mean of 23.2.", "The remaining notes are on the crystal's structure and ground state.", "The crystal's relaxation moved far from the starting structure."]}, "run_times": {"this_property": ["r²SCAN single point with band energies, 12 runs (24 atoms, 96 k-points): from 21 s (bands at 18 k-points) to 3.8 min (bands at 883 k-points) on 16 vCPUs, summing to 23 min.", "BoltzTraP2, band interpolation and Boltzmann transport, 6 runs (24 atoms): from 3 s (8 bands, 18 irreducible k-points) to 25 s (9 bands, 1,765 irreducible k-points) on 4 vCPUs (Intel Xeon), summing to 55 s.", "Together these used 6.1 vCPU-hours."]}}